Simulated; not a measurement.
{"material": "Fm-3m KI(110) on F-43m SiC(110)", "family": "junctions of semiconductors and insulators", "design": {"substrate": "SiC", "film": "KI", "fit": 1}, "method": "One abrupt interface between two stoichiometric slabs in vacuum, at 0 K, with the film strained to the substrate. Each crystal was relaxed beforehand in r²SCAN+rVV10 in VASP. The learned potential PET-MAD ranked its faces and endings, and with D3 chose the arrangement, and but for a ferromagnet set the film's thinning and inner displacements and each slab's far face, which DFT holds as they are. r²SCAN+rVV10 in our DFT code (PAW, 480 eV, dipole correction) relaxed up to 6 Å on each side of the interface, and the same atoms of each slab alone, for up to three pairs of endings. The values are those of the pair with the highest work of separation less what its two cuts cost in the potential. Band edges are those of the unstrained bulk crystals in HSE06, plus any spin–orbit shift from r²SCAN in VASP, lined up by the atoms' potentials in each slab's middle, and followed to the interface along any field there.", "check_against_measurements": {"summary": "The valence offsets were compared with published measurements on 103 pairs, whatever face was measured, and the conduction offsets on 40, many of them derived from measured gaps. They were 0.91 and 0.93 eV off (root mean square). Half of the valence offsets were within 0.38 eV, but 19 missed by over 1 eV, and the worst by 3.9 eV. Sorted afterwards, those with a face that is said to be made neutral by a partly filled plane, or with a warning of a field, did no better than predicting no change, and those with a gap of over 6 eV were about 1.2 eV off. The work and the dipole are unchecked. About a fifth of the library was added after this comparison: most of its magnets, ordered alloys and semimetals, every crystal of over 24 atoms, and those with Pr, Nd or a noble gas.", "properties": {"valence offset": {"bar": "missed, with a mean error in a change of 0.92 eV, against a bar of 0.35 and 1.76 for predicting no change", "least_change_taken_as_resolved": "0.95 eV"}, "conduction offset": {"bar": "missed, with a mean error in a change of 0.70 eV, against a bar of 0.35 and 1.42 for predicting no change", "least_change_taken_as_resolved": "0.95 eV"}}}, "known_limit": "Our DFT code often warns that a k-mesh, which is shifted off Γ, lacks the crystal's symmetry. For 107 bulk crystals with that warning, the HSE06 gaps were within 0.1 eV of VASP's. Its effect on the slabs is untested.", "warnings": ["Nothing tests whether the two crystals would react, or whether this interface could be grown. Other faces, endings or oxygen contents can give very different values."], "caution": "Some of these results are doubtful; see the notes after them.", "substrate": {"formula": "SiC", "space_group": "F-43m", "lattice_lengths_A": [4.35, 4.35, 4.35], "face": "(110)", "cells_in_the_ending": 1, "outer_planes_before_relaxing": "SiC, SiC at 1.5 Å", "hse06_gap_eV": 2.22, "spin_orbit_coupling_included": false, "bare_ionisation_energy_eV": 6.71, "bare_electron_affinity_eV": 4.49}, "film": {"formula": "KI", "space_group": "Fm-3m", "lattice_lengths_A": [7.013, 7.013, 7.013], "face": "(110)", "cells_in_the_ending": 1, "outer_planes_before_relaxing": "KI, KI at 2.5 Å", "hse06_gap_eV": 4.71, "spin_orbit_coupling_included": true, "bare_ionisation_energy_eV": 5.96, "bare_electron_affinity_eV": 1.25}, "fit": "3 cells of KI(110) on 8 of SiC(110), with [1-1-2] along [001], in 107.1 Å² and 240 atoms; the film is strained by +1.3% and +1.3% in the plane and −0.9% along its normal", "values": {"valence_offset_eV": -1.0, "conduction_offset_eV": 1.49, "work_of_separation_J_per_m2": 0.39, "shortest_distance_across_A": 2.66, "interface_dipole_eV": -1.75, "alignment": "straddling (type I), with the lower conduction edge in SiC and the higher valence edge in SiC"}, "standard_errors": {}, "definitions": {"valence_offset_eV": "The film's valence edge less the substrate's.", "conduction_offset_eV": "The film's conduction edge less the substrate's.", "work_of_separation_J_per_m2": "The energy to part the interface into two relaxed slabs, with the film still strained.", "shortest_distance_across_A": "The shortest distance between an atom of the substrate and one of the film.", "interface_dipole_eV": "How far joining raises the film's levels against the substrate's, from where a common vacuum level puts them."}, "search": ["the learned potential PET-MAD, with D3's dispersion, relaxed 32 placings, and has a work of separation of 0.38 J/m² for this one", "SiC ends, before relaxing and in one cell of its face, in SiC, SiC at 1.5 Å", "KI ends, before relaxing and in one cell of its face, in KI, KI at 2.5 Å"], "other_endings": [], "bonding": "shortest distance across 2.66 Å (I–Si, the film's atom first); contacts within 1.17 times their covalent radii and 0.7 Å of both atoms' shortest: I–Si 1.9 per nm² at 2.66–2.76 Å, K–C 3.7 per nm² at 2.94–3.12 Å, K–Si 1.9 per nm² at 3.19–3.61 Å", "structure": {"cell_A": [[0.0, 8.701, 0.0], [-12.305, 0.0, 0.0], [0.0, 0.0, 50.4]], "symbols": "Si C Si C Si C Si C Si C Si C Si C Si C Si C Si C Si C Si C Si C Si C Si C Si C Si C Si C Si C Si C Si C Si C Si C Si C Si C Si C Si C Si C Si C Si C Si C Si C Si C Si C Si C Si C Si C Si C Si C Si C Si C Si C Si C Si C Si C Si C Si C Si C Si C Si C Si C Si C Si C Si C Si C Si C Si C Si C Si C Si C Si C Si C Si C Si C Si C Si C Si C Si C Si C Si C Si C Si C Si C Si C Si C Si C Si C Si C Si C Si C Si C Si C Si C Si C Si C Si C Si C Si C Si C Si C Si C Si C Si C Si C Si C Si C K I K I K I K I K I K I K I K I K I K I K I K I K I K I K I K I K I K I K I K I K I K I K I K I", "substrate_atoms": 192, "positions_from_the_learned_potential_A": [[-7.69, 1.95, 7.03], [-9.23, 1.13, 6.8], [-9.23, 0.0, 8.26], [-7.69, 3.29, 8.3], [-7.69, 2.17, 9.87], [-9.23, 1.08, 9.85], [-9.23, 0.0, 11.39], [-7.69, 3.27, 11.39], [-7.69, 2.18, 12.93], [-9.23, 1.09, 12.93], [-9.23, 0.0, 14.46], [-7.69, 3.26, 14.46], [-7.69, 2.18, 16.0], [-9.23, 1.09, 16.0], [-9.23, 0.0, 17.54], [-7.69, 3.26, 17.54], [-7.69, 2.17, 19.08], [-9.23, 1.08, 19.09], [-9.23, 8.7, 20.62], [-7.69, 3.26, 20.61], [-7.69, 2.18, 22.19], [-9.22, 1.1, 22.19], [-9.21, 8.58, 23.61], [-7.67, 3.33, 23.66], [-7.69, 6.3, 7.03], [-9.23, 5.48, 6.8], [-9.23, 4.35, 8.26], [-7.69, 7.64, 8.3], [-7.69, 6.52, 9.87], [-9.23, 5.43, 9.85], [-9.23, 4.35, 11.39], [-7.69, 7.62, 11.39], [-7.69, 6.53, 12.93], [-9.23, 5.44, 12.93], [-9.23, 4.35, 14.46], [-7.69, 7.61, 14.46], [-7.69, 6.53, 16.0], [-9.23, 5.44, 16.0], [-9.23, 4.35, 17.54], [-7.69, 7.61, 17.54], [-7.69, 6.53, 19.07], [-9.23, 5.44, 19.07], [-9.23, 4.35, 20.58], [-7.69, 7.61, 20.61], [-7.7, 6.53, 22.18], [-9.23, 5.46, 22.14], [-9.23, 4.12, 23.39], [-7.7, 7.61, 23.66], [-4.62, 1.95, 7.03], [-6.15, 1.13, 6.8], [-6.15, 0.0, 8.26], [-4.62, 3.29, 8.3], [-4.62, 2.17, 9.87], [-6.15, 1.08, 9.85], [-6.15, 0.0, 11.39], [-4.62, 3.27, 11.39], [-4.61, 2.18, 12.93], [-6.15, 1.09, 12.93], [-6.15, 0.0, 14.46], [-4.61, 3.26, 14.46], [-4.61, 2.18, 16.0], [-6.15, 1.09, 16.0], [-6.15, 0.0, 17.54], [-4.61, 3.26, 17.54], [-4.61, 2.18, 19.08], [-6.15, 1.09, 19.07], [-6.15, 8.69, 20.58], [-4.62, 3.26, 20.61], [-4.62, 2.17, 22.18], [-6.16, 1.11, 22.15], [-6.17, 8.45, 23.4], [-4.64, 3.26, 23.67], [-4.62, 6.3, 7.03], [-6.15, 5.48, 6.8], [-6.15, 4.35, 8.26], [-4.62, 7.64, 8.3], [-4.62, 6.52, 9.87], [-6.15, 5.43, 9.85], [-6.15, 4.35, 11.39], [-4.62, 7.62, 11.39], [-4.61, 6.53, 12.93], [-6.15, 5.44, 12.93], [-6.15, 4.35, 14.46], [-4.61, 7.61, 14.46], [-4.61, 6.53, 16.0], [-6.15, 5.44, 16.0], [-6.15, 4.35, 17.54], [-4.61, 7.61, 17.54], [-4.61, 6.52, 19.07], [-6.15, 5.45, 19.06], [-6.15, 4.35, 20.57], [-4.61, 7.61, 20.6], [-4.6, 6.53, 22.17], [-6.15, 5.48, 22.12], [-6.13, 4.14, 23.35], [-4.61, 7.68, 23.62], [-1.54, 1.95, 7.03], [-3.08, 1.13, 6.8], [-3.08, 0.0, 8.26], [-1.54, 3.29, 8.3], [-1.54, 2.17, 9.87], [-3.08, 1.08, 9.85], [-3.08, 0.0, 11.39], [-1.54, 3.27, 11.39], [-1.54, 2.18, 12.93], [-3.08, 1.09, 12.93], [-3.08, 0.0, 14.46], [-1.54, 3.26, 14.46], [-1.54, 2.18, 16.0], [-3.08, 1.09, 16.0], [-3.08, 0.0, 17.54], [-1.54, 3.26, 17.54], [-1.54, 2.18, 19.08], [-3.07, 1.09, 19.07], [-3.07, 8.7, 20.58], [-1.54, 3.27, 20.62], [-1.54, 2.19, 22.2], [-3.08, 1.12, 22.13], [-3.08, 8.49, 23.38], [-1.56, 3.25, 23.71], [-1.54, 6.3, 7.03], [-3.08, 5.48, 6.8], [-3.08, 4.35, 8.26], [-1.54, 7.64, 8.3], [-1.54, 6.52, 9.87], [-3.08, 5.43, 9.85], [-3.08, 4.35, 11.39], [-1.54, 7.62, 11.39], [-1.54, 6.53, 12.93], [-3.08, 5.44, 12.93], [-3.08, 4.35, 14.46], [-1.54, 7.61, 14.46], [-1.54, 6.53, 16.0], [-3.08, 5.44, 16.0], [-3.08, 4.35, 17.54], [-1.54, 7.61, 17.54], [-1.54, 6.52, 19.08], [-3.08, 5.43, 19.09], [-3.08, 4.35, 20.63], [-1.54, 7.6, 20.63], [-1.54, 6.52, 22.23], [-3.08, 5.44, 22.21], [-3.1, 4.21, 23.67], [-1.53, 7.7, 23.69], [-10.77, 1.95, 7.03], [-0.0, 1.13, 6.8], [-0.0, 0.0, 8.26], [-10.77, 3.29, 8.3], [-10.77, 2.17, 9.87], [-0.0, 1.08, 9.85], [-0.0, 0.0, 11.39], [-10.77, 3.27, 11.39], [-10.77, 2.18, 12.93], [0.0, 1.09, 12.93], [-12.3, 0.0, 14.46], [-10.77, 3.26, 14.46], [-10.77, 2.18, 16.0], [-12.3, 1.09, 16.0], [-12.3, 0.0, 17.54], [-10.77, 3.26, 17.54], [-10.77, 2.17, 19.08], [-0.0, 1.09, 19.07], [-0.0, 8.7, 20.59], [-10.77, 3.26, 20.61], [-10.76, 2.18, 22.18], [-12.3, 1.12, 22.15], [-12.28, 8.48, 23.41], [-10.76, 3.29, 23.65], [-10.77, 6.3, 7.03], [-0.0, 5.48, 6.8], [-0.0, 4.35, 8.26], [-10.77, 7.64, 8.3], [-10.77, 6.52, 9.87], [-0.0, 5.43, 9.85], [-0.0, 4.35, 11.39], [-10.77, 7.62, 11.39], [-10.77, 6.53, 12.93], [0.0, 5.44, 12.93], [-12.3, 4.35, 14.46], [-10.77, 7.61, 14.46], [-10.77, 6.53, 16.0], [-12.3, 5.44, 16.0], [-12.3, 4.35, 17.54], [-10.77, 7.61, 17.54], [-10.77, 6.53, 19.08], [-12.3, 5.44, 19.08], [-12.3, 4.35, 20.61], [-10.77, 7.61, 20.63], [-10.76, 6.53, 22.21], [-0.0, 5.45, 22.21], [-0.02, 4.1, 23.5], [-10.75, 7.64, 23.7], [-1.93, 5.05, 43.49], [-3.99, 2.16, 43.6], [-1.93, 0.71, 41.22], [-12.18, 3.61, 41.18], [-1.94, 5.05, 38.72], [-3.99, 2.15, 38.72], [-1.94, 0.7, 36.27], [-12.19, 3.6, 36.27], [-1.94, 5.05, 33.81], [-3.99, 2.15, 33.81], [-1.94, 0.7, 31.35], [-12.19, 3.6, 31.35], [-1.89, 5.17, 29.03], [-4.03, 2.02, 28.9], [-1.64, 1.58, 26.27], [-11.93, 4.08, 26.93], [-6.04, 7.95, 43.49], [-8.09, 5.06, 43.6], [-6.03, 3.61, 41.22], [-3.98, 6.51, 41.18], [-6.04, 7.95, 38.72], [-8.09, 5.05, 38.72], [-6.04, 3.6, 36.27], [-3.99, 6.5, 36.27], [-6.04, 7.95, 33.81], [-8.09, 5.05, 33.81], [-6.04, 3.6, 31.35], [-3.99, 6.5, 31.35], [-6.01, 7.88, 28.85], [-7.93, 5.04, 28.81], [-6.14, 3.08, 26.35], [-3.42, 5.4, 25.98], [-10.14, 2.15, 43.49], [-12.19, 7.96, 43.6], [-10.13, 6.51, 41.22], [-8.08, 0.71, 41.18], [-10.14, 2.15, 38.72], [-12.19, 7.95, 38.72], [-10.14, 6.5, 36.27], [-8.09, 0.7, 36.27], [-10.14, 2.15, 33.81], [-12.19, 7.95, 33.81], [-10.14, 6.5, 31.35], [-8.09, 0.7, 31.35], [-10.15, 2.22, 29.02], [-12.23, 8.12, 28.86], [-10.05, 6.63, 26.38], [-8.99, 1.06, 26.01]], "relaxed_positions_A": [[-7.69, 1.95, 7.03], [-9.23, 1.13, 6.8], [-9.23, 0.0, 8.26], [-7.69, 3.29, 8.3], [-7.69, 2.17, 9.87], [-9.23, 1.08, 9.85], [-9.23, 0.0, 11.39], [-7.69, 3.27, 11.39], [-7.69, 2.18, 12.93], [-9.23, 1.09, 12.93], [-9.23, 0.0, 14.46], [-7.69, 3.26, 14.46], [-7.69, 2.18, 16.0], [-9.23, 1.09, 16.0], [-9.23, 0.0, 17.54], [-7.69, 3.26, 17.54], [-7.69, 2.18, 19.08], [-9.23, 1.09, 19.09], [-9.23, 8.69, 20.63], [-7.69, 3.26, 20.62], [-7.69, 2.18, 22.2], [-9.22, 1.1, 22.19], [-9.2, 8.58, 23.61], [-7.67, 3.32, 23.67], [-7.69, 6.3, 7.03], [-9.23, 5.48, 6.8], [-9.23, 4.35, 8.26], [-7.69, 7.64, 8.3], [-7.69, 6.52, 9.87], [-9.23, 5.43, 9.85], [-9.23, 4.35, 11.39], [-7.69, 7.62, 11.39], [-7.69, 6.53, 12.93], [-9.23, 5.44, 12.93], [-9.23, 4.35, 14.46], [-7.69, 7.61, 14.46], [-7.69, 6.53, 16.0], [-9.23, 5.44, 16.0], [-9.23, 4.35, 17.54], [-7.69, 7.61, 17.54], [-7.69, 6.53, 19.08], [-9.23, 5.44, 19.08], [-9.23, 4.34, 20.6], [-7.69, 7.6, 20.61], [-7.69, 6.53, 22.19], [-9.23, 5.47, 22.16], [-9.23, 4.13, 23.42], [-7.68, 7.6, 23.69], [-4.62, 1.95, 7.03], [-6.15, 1.13, 6.8], [-6.15, 0.0, 8.26], [-4.62, 3.29, 8.3], [-4.62, 2.17, 9.87], [-6.15, 1.08, 9.85], [-6.15, 0.0, 11.39], [-4.62, 3.27, 11.39], [-4.61, 2.18, 12.93], [-6.15, 1.09, 12.93], [-6.15, 0.0, 14.46], [-4.61, 3.26, 14.46], [-4.61, 2.18, 16.0], [-6.15, 1.09, 16.0], [-6.15, 0.0, 17.54], [-4.61, 3.26, 17.54], [-4.61, 2.18, 19.08], [-6.15, 1.09, 19.08], [-6.15, 8.69, 20.6], [-4.61, 3.26, 20.62], [-4.62, 2.18, 22.19], [-6.16, 1.11, 22.16], [-6.16, 8.48, 23.43], [-4.64, 3.25, 23.69], [-4.62, 6.3, 7.03], [-6.15, 5.48, 6.8], [-6.15, 4.35, 8.26], [-4.62, 7.64, 8.3], [-4.62, 6.52, 9.87], [-6.15, 5.43, 9.85], [-6.15, 4.35, 11.39], [-4.62, 7.62, 11.39], [-4.61, 6.53, 12.93], [-6.15, 5.44, 12.93], [-6.15, 4.35, 14.46], [-4.61, 7.61, 14.46], [-4.61, 6.53, 16.0], [-6.15, 5.44, 16.0], [-6.15, 4.35, 17.54], [-4.61, 7.61, 17.54], [-4.61, 6.53, 19.08], [-6.15, 5.45, 19.07], [-6.15, 4.34, 20.58], [-4.61, 7.6, 20.62], [-4.6, 6.52, 22.2], [-6.14, 5.47, 22.13], [-6.13, 4.15, 23.37], [-4.61, 7.67, 23.64], [-1.54, 1.95, 7.03], [-3.08, 1.13, 6.8], [-3.08, 0.0, 8.26], [-1.54, 3.29, 8.3], [-1.54, 2.17, 9.87], [-3.08, 1.08, 9.85], [-3.08, 0.0, 11.39], [-1.54, 3.27, 11.39], [-1.54, 2.18, 12.93], [-3.08, 1.09, 12.93], [-3.08, 0.0, 14.46], [-1.54, 3.26, 14.46], [-1.54, 2.18, 16.0], [-3.08, 1.09, 16.0], [-3.08, 0.0, 17.54], [-1.54, 3.26, 17.54], [-1.54, 2.19, 19.09], [-3.07, 1.09, 19.08], [-3.07, 8.69, 20.59], [-1.53, 3.26, 20.63], [-1.54, 2.2, 22.21], [-3.07, 1.14, 22.14], [-3.08, 8.51, 23.4], [-1.56, 3.25, 23.73], [-1.54, 6.3, 7.03], [-3.08, 5.48, 6.8], [-3.08, 4.35, 8.26], [-1.54, 7.64, 8.3], [-1.54, 6.52, 9.87], [-3.08, 5.43, 9.85], [-3.08, 4.35, 11.39], [-1.54, 7.62, 11.39], [-1.54, 6.53, 12.93], [-3.08, 5.44, 12.93], [-3.08, 4.35, 14.46], [-1.54, 7.61, 14.46], [-1.54, 6.53, 16.0], [-3.08, 5.44, 16.0], [-3.08, 4.35, 17.54], [-1.54, 7.61, 17.54], [-1.54, 6.53, 19.09], [-3.08, 5.44, 19.09], [-3.07, 4.35, 20.64], [-1.54, 7.6, 20.64], [-1.54, 6.51, 22.24], [-3.07, 5.44, 22.22], [-3.1, 4.21, 23.67], [-1.53, 7.69, 23.7], [-10.77, 1.95, 7.03], [-0.0, 1.13, 6.8], [-0.0, 0.0, 8.26], [-10.77, 3.29, 8.3], [-10.77, 2.17, 9.87], [-0.0, 1.08, 9.85], [-0.0, 0.0, 11.39], [-10.77, 3.27, 11.39], [-10.77, 2.18, 12.93], [0.0, 1.09, 12.93], [-12.3, 0.0, 14.46], [-10.77, 3.26, 14.46], [-10.77, 2.18, 16.0], [-12.3, 1.09, 16.0], [-12.3, 0.0, 17.54], [-10.77, 3.26, 17.54], [-10.77, 2.18, 19.08], [-0.0, 1.09, 19.08], [-0.0, 8.69, 20.61], [-10.76, 3.25, 20.62], [-10.75, 2.17, 22.2], [-12.3, 1.12, 22.16], [-12.28, 8.5, 23.44], [-10.75, 3.27, 23.66], [-10.77, 6.3, 7.03], [-0.0, 5.48, 6.8], [-0.0, 4.35, 8.26], [-10.77, 7.64, 8.3], [-10.77, 6.52, 9.87], [-0.0, 5.43, 9.85], [-0.0, 4.35, 11.39], [-10.77, 7.62, 11.39], [-10.77, 6.53, 12.93], [0.0, 5.44, 12.93], [-12.3, 4.35, 14.46], [-10.77, 7.61, 14.46], [-10.77, 6.53, 16.0], [-12.3, 5.44, 16.0], [-12.3, 4.35, 17.54], [-10.77, 7.61, 17.54], [-10.77, 6.53, 19.09], [-12.3, 5.44, 19.09], [-12.3, 4.35, 20.63], [-10.77, 7.6, 20.64], [-10.77, 6.53, 22.23], [0.0, 5.45, 22.23], [-0.01, 4.12, 23.55], [-10.75, 7.65, 23.72], [-1.98, 5.06, 43.46], [-4.03, 2.17, 43.57], [-1.97, 0.72, 41.18], [-12.23, 3.62, 41.14], [-1.98, 5.07, 38.69], [-4.03, 2.16, 38.69], [-1.98, 0.71, 36.23], [-12.23, 3.61, 36.23], [-1.98, 5.07, 33.77], [-4.03, 2.16, 33.77], [-1.98, 0.71, 31.32], [-12.23, 3.61, 31.32], [-1.91, 5.19, 29.01], [-4.06, 2.0, 28.89], [-1.72, 1.57, 26.25], [-11.99, 4.13, 26.83], [-6.08, 7.96, 43.46], [-8.13, 5.07, 43.57], [-6.08, 3.62, 41.18], [-4.03, 6.52, 41.14], [-6.08, 7.97, 38.69], [-8.13, 5.07, 38.69], [-6.08, 3.61, 36.23], [-4.03, 6.52, 36.23], [-6.08, 7.97, 33.77], [-8.13, 5.07, 33.77], [-6.08, 3.61, 31.32], [-4.03, 6.52, 31.32], [-6.09, 7.89, 28.73], [-7.98, 5.04, 28.8], [-6.15, 3.1, 26.39], [-3.47, 5.39, 26.03], [-10.18, 2.16, 43.46], [-12.24, 7.97, 43.57], [-10.18, 6.52, 41.18], [-8.13, 0.72, 41.14], [-10.18, 2.16, 38.69], [-12.23, 7.97, 38.69], [-10.18, 6.52, 36.23], [-8.13, 0.71, 36.23], [-10.18, 2.16, 33.77], [-12.23, 7.97, 33.77], [-10.18, 6.52, 31.32], [-8.13, 0.71, 31.32], [-10.2, 2.25, 28.97], [-12.25, 8.14, 28.82], [-10.03, 6.64, 26.38], [-8.88, 1.02, 26.1]], "largest_force_eV_per_A": 0.018}, "notes_on_the_results": {"warnings": ["The interface has rearranged, moving an atom of I in KI by 1.3 Å. The work includes that, and another search could end elsewhere."]}, "run_times": ["structure search with the learned potential PET-MAD and D3 (240 atoms): 663 s on 16 vCPUs (AMD EPYC).", "r²SCAN+rVV10 potentials and edges of a bulk crystal in our DFT code, 2 runs (2 atoms): 4 to 6 s each on 16 vCPUs (AMD EPYC, Intel Xeon).", "HSE06 band edges of a bulk crystal in our DFT code, 2 runs (2 atoms): 7 to 8 s each on 16 vCPUs (AMD EPYC, Intel Xeon).", "r²SCAN+rVV10 relaxation of a slab in our DFT code, 3 runs (48 to 240 atoms): 35 to 424 s each on 16 vCPUs (AMD EPYC, Intel Xeon).", "r²SCAN+rVV10 single point of a slab in our DFT code, 3 runs (48 to 240 atoms): 58 to 428 s each on 16 vCPUs (AMD EPYC, Intel Xeon)."]}